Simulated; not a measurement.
{"formula": "YGeF7", "space_group": "P2_1/c", "property": "infrared spectrum", "method": {"name": "r²SCAN, from the harmonic vibrations at Γ and the Born charges", "program": "dft", "known_error": "In our tests of r²SCAN on 200 measured infrared and Raman lines of 41 crystals, half of the frequencies were within 1.6% and nine in ten within 7%, soft ones worst, but no intensity was compared with a measurement."}, "notes": ["By symmetry, the optical modes are 27Ag + 27Bg, seen in Raman spectra alone; and 26Au + 25Bu, seen in infrared spectra alone.", "Only a few kinds of bond are examined in naming a mode's motion, so it may also stretch others.", "The lines are at their harmonic, transverse frequencies. Stability away from Γ wasn't calculated. Intensities are areas, averaged over directions and for a mole of the formula as it's written. A relative one has the largest as 100, and is null where symmetry forbids the line. Brackets give the direction of the field that is absorbed. Only the main shares of the kinetic energy are given.", "The remaining notes are on the crystal's structure and ground state.", "The gap of a halide in r²SCAN is typically 25 to 35% too narrow, by our tests."], "caution": "Some of these results are doubtful; see the notes after them.", "structure": {"cell": {"a": 8.625, "b": 5.324, "c": 11.562, "beta": 118.06}, "sites": [["Y", "4e", 0.189, 0.2391, 0.2636], ["Ge", "4e", 0.2746, 0.7423, 0.0428], ["F", "4e", 0.0352, 0.606, 0.7258], ["F", "4e", 0.0394, 0.7383, 0.9526], ["F", "4e", 0.2612, 0.5531, 0.1678], ["F", "4e", 0.2724, 0.0182, 0.1315], ["F", "4e", 0.2827, 0.042, 0.4604], ["F", "4e", 0.2923, 0.5665, 0.4217], ["F", "4e", 0.4904, 0.2301, 0.3635]], "relaxed_in": "r²SCAN", "starting_structure": "a guess, made by putting other elements into another crystal's structure, and relaxing or resizing it with learned potentials"}, "values": {"infrared_active_lines": 51, "strongest_line_cm-1": 608, "its_intensity_km_per_mol": 355, "total_intensity_km_per_mol": 2750, "highest_polar_longitudinal_frequency_cm-1": 696, "lines": [{"frequency_cm-1": 77, "symmetry": "Bg", "relative_intensity": null, "raman_active": true, "kinetic_energy": "F 83%", "motion": "turns GeF₆ groups"}, {"frequency_cm-1": 83, "symmetry": "Bg", "relative_intensity": null, "raman_active": true, "kinetic_energy": "F 91%", "motion": "turns GeF₆ groups"}, {"frequency_cm-1": 86, "symmetry": "Au (∥ b)", "relative_intensity": 0, "raman_active": false, "kinetic_energy": "F 86%"}, {"frequency_cm-1": 88, "symmetry": "Ag", "relative_intensity": null, "raman_active": true, "kinetic_energy": "F 63%, Ge 22%"}, {"frequency_cm-1": 90, "symmetry": "Ag", "relative_intensity": null, "raman_active": true, "kinetic_energy": "F 68%, Y 20%"}, {"frequency_cm-1": 98, "symmetry": "Bg", "relative_intensity": null, "raman_active": true, "kinetic_energy": "F 54%, Ge 27%, Y 19%", "motion": "shifts GeF₆ groups"}, {"frequency_cm-1": 101, "symmetry": "Bu (⊥ b)", "relative_intensity": 0, "raman_active": false, "kinetic_energy": "F 69%, Ge 29%", "motion": "shifts GeF₆ groups"}, {"frequency_cm-1": 105, "symmetry": "Ag", "relative_intensity": null, "raman_active": true, "kinetic_energy": "F 77%, Y 15%"}, {"frequency_cm-1": 106, "symmetry": "Au (∥ b)", "relative_intensity": 0, "raman_active": false, "kinetic_energy": "F 66%, Y 20%"}, {"frequency_cm-1": 109, "symmetry": "Bg", "relative_intensity": null, "raman_active": true, "kinetic_energy": "F 71%, Ge 18%", "motion": "shifts GeF₆ groups"}, {"frequency_cm-1": 114, "symmetry": "Bu (⊥ b)", "relative_intensity": 5, "raman_active": false, "kinetic_energy": "F 92%", "motion": "turns GeF₆ groups"}, {"frequency_cm-1": 117, "symmetry": "Ag", "relative_intensity": null, "raman_active": true, "kinetic_energy": "F 69%, Ge 21%"}, {"frequency_cm-1": 119, "symmetry": "Bg", "relative_intensity": null, "raman_active": true, "kinetic_energy": "F 51%, Y 32%, Ge 17%"}, {"frequency_cm-1": 127, "symmetry": "Bu (⊥ b)", "relative_intensity": 0, "raman_active": false, "kinetic_energy": "F 96%", "motion": "turns GeF₆ groups"}, {"frequency_cm-1": 127, "symmetry": "Ag", "relative_intensity": null, "raman_active": true, "kinetic_energy": "F 73%, Y 26%", "motion": "turns GeF₆ groups"}, {"frequency_cm-1": 133, "symmetry": "Au (∥ b)", "relative_intensity": 0, "raman_active": false, "kinetic_energy": "F 95%", "motion": "turns GeF₆ groups"}, {"frequency_cm-1": 139, "symmetry": "Bg", "relative_intensity": null, "raman_active": true, "kinetic_energy": "F 82%, Ge 18%", "motion": "turns GeF₆ groups"}, {"frequency_cm-1": 142, "symmetry": "Au (∥ b)", "relative_intensity": 6, "raman_active": false, "kinetic_energy": "F 65%, Y 18%, Ge 18%"}, {"frequency_cm-1": 145, "symmetry": "Ag", "relative_intensity": null, "raman_active": true, "kinetic_energy": "F 53%, Y 31%, Ge 16%"}, {"frequency_cm-1": 154, "symmetry": "Ag", "relative_intensity": null, "raman_active": true, "kinetic_energy": "F 68%, Y 23%"}, {"frequency_cm-1": 160, "symmetry": "Au (∥ b)", "relative_intensity": 2, "raman_active": false, "kinetic_energy": "F 96%", "motion": "turns GeF₆ groups"}, {"frequency_cm-1": 163, "symmetry": "Bu (⊥ b)", "relative_intensity": 2, "raman_active": false, "kinetic_energy": "F 91%", "motion": "turns GeF₆ groups"}, {"frequency_cm-1": 170, "symmetry": "Ag", "relative_intensity": null, "raman_active": true, "kinetic_energy": "F 60%, Y 23%, Ge 18%"}, {"frequency_cm-1": 170, "symmetry": "Au (∥ b)", "relative_intensity": 38, "raman_active": false, "kinetic_energy": "Y 50%, F 39%"}, {"frequency_cm-1": 170, "symmetry": "Bg", "relative_intensity": null, "raman_active": true, "kinetic_energy": "F 53%, Y 42%"}, {"frequency_cm-1": 175, "symmetry": "Bu (⊥ b)", "relative_intensity": 3, "raman_active": false, "kinetic_energy": "F 50%, Y 45%"}, {"frequency_cm-1": 180, "symmetry": "Au (∥ b)", "relative_intensity": 5, "raman_active": false, "kinetic_energy": "F 74%"}, {"frequency_cm-1": 185, "symmetry": "Ag", "relative_intensity": null, "raman_active": true, "kinetic_energy": "F 56%, Y 36%"}, {"frequency_cm-1": 185, "symmetry": "Bg", "relative_intensity": null, "raman_active": true, "kinetic_energy": "F 53%, Y 34%"}, {"frequency_cm-1": 187, "symmetry": "Au (∥ b)", "relative_intensity": 3, "raman_active": false, "kinetic_energy": "F 61%, Y 30%"}, {"frequency_cm-1": 190, "symmetry": "Ag", "relative_intensity": null, "raman_active": true, "kinetic_energy": "F 84%"}, {"frequency_cm-1": 198, "symmetry": "Bu (⊥ b)", "relative_intensity": 33, "raman_active": false, "kinetic_energy": "Y 53%, F 40%"}, {"frequency_cm-1": 202, "symmetry": "Bg", "relative_intensity": null, "raman_active": true, "kinetic_energy": "F 57%, Y 30%"}, {"frequency_cm-1": 203, "symmetry": "Bu (⊥ b)", "relative_intensity": 7, "raman_active": false, "kinetic_energy": "F 85%", "motion": "bends GeF₆ groups"}, {"frequency_cm-1": 204, "symmetry": "Bu (⊥ b)", "relative_intensity": 71, "raman_active": false, "kinetic_energy": "F 60%, Y 39%"}, {"frequency_cm-1": 206, "symmetry": "Au (∥ b)", "relative_intensity": 1, "raman_active": false, "kinetic_energy": "F 56%, Y 37%"}, {"frequency_cm-1": 215, "symmetry": "Bu (⊥ b)", "relative_intensity": 8, "raman_active": false, "kinetic_energy": "F 81%"}, {"frequency_cm-1": 216, "symmetry": "Au (∥ b)", "relative_intensity": 2, "raman_active": false, "kinetic_energy": "F 97%", "motion": "bends GeF₆ groups"}, {"frequency_cm-1": 226, "symmetry": "Ag", "relative_intensity": null, "raman_active": true, "kinetic_energy": "F 91%", "motion": "bends GeF₆ groups"}, {"frequency_cm-1": 227, "symmetry": "Bg", "relative_intensity": null, "raman_active": true, "kinetic_energy": "F 86%", "motion": "bends GeF₆ groups"}, {"frequency_cm-1": 232, "symmetry": "Bg", "relative_intensity": null, "raman_active": true, "kinetic_energy": "F 88%", "motion": "bends GeF₆ groups"}, {"frequency_cm-1": 233, "symmetry": "Bu (⊥ b)", "relative_intensity": 4, "raman_active": false, "kinetic_energy": "F 95%", "motion": "bends GeF₆ groups"}, {"frequency_cm-1": 239, "symmetry": "Ag", "relative_intensity": null, "raman_active": true, "kinetic_energy": "F 98%", "motion": "bends GeF₆ groups"}, {"frequency_cm-1": 240, "symmetry": "Au (∥ b)", "relative_intensity": 0, "raman_active": false, "kinetic_energy": "F 96%", "motion": "bends GeF₆ groups"}, {"frequency_cm-1": 241, "symmetry": "Bg", "relative_intensity": null, "raman_active": true, "kinetic_energy": "F 92%", "motion": "bends GeF₆ groups"}, {"frequency_cm-1": 242, "symmetry": "Bu (⊥ b)", "relative_intensity": 20, "raman_active": false, "kinetic_energy": "F 86%", "motion": "bends GeF₆ groups"}, {"frequency_cm-1": 245, "symmetry": "Ag", "relative_intensity": null, "raman_active": true, "kinetic_energy": "F 93%", "motion": "bends GeF₆ groups"}, {"frequency_cm-1": 245, "symmetry": "Au (∥ b)", "relative_intensity": 2, "raman_active": false, "kinetic_energy": "F 90%", "motion": "bends GeF₆ groups"}, {"frequency_cm-1": 260, "symmetry": "Bg", "relative_intensity": null, "raman_active": true, "kinetic_energy": "F 63%, Y 29%"}, {"frequency_cm-1": 265, "symmetry": "Ag", "relative_intensity": null, "raman_active": true, "kinetic_energy": "F 57%, Y 41%"}, {"frequency_cm-1": 277, "symmetry": "Au (∥ b)", "relative_intensity": 13, "raman_active": false, "kinetic_energy": "Y 53%, F 46%"}, {"frequency_cm-1": 283, "symmetry": "Bu (⊥ b)", "relative_intensity": 11, "raman_active": false, "kinetic_energy": "F 79%, Y 15%"}, {"frequency_cm-1": 290, "symmetry": "Bg", "relative_intensity": null, "raman_active": true, "kinetic_energy": "F 81%, Y 17%"}, {"frequency_cm-1": 304, "symmetry": "Au (∥ b)", "relative_intensity": 0, "raman_active": false, "kinetic_energy": "F 94%", "motion": "bends GeF₆ groups"}, {"frequency_cm-1": 305, "symmetry": "Bu (⊥ b)", "relative_intensity": 13, "raman_active": false, "kinetic_energy": "F 85%", "motion": "bends GeF₆ groups"}, {"frequency_cm-1": 319, "symmetry": "Bg", "relative_intensity": null, "raman_active": true, "kinetic_energy": "F 97%", "motion": "bends GeF₆ groups"}, {"frequency_cm-1": 320, "symmetry": "Ag", "relative_intensity": null, "raman_active": true, "kinetic_energy": "F 98%", "motion": "bends GeF₆ groups"}, {"frequency_cm-1": 323, "symmetry": "Au (∥ b)", "relative_intensity": 0, "raman_active": false, "kinetic_energy": "F 71%, Ge 25%", "motion": "bends GeF₆ groups"}, {"frequency_cm-1": 324, "symmetry": "Bu (⊥ b)", "relative_intensity": 0, "raman_active": false, "kinetic_energy": "F 91%", "motion": "bends GeF₆ groups"}, {"frequency_cm-1": 328, "symmetry": "Au (∥ b)", "relative_intensity": 8, "raman_active": false, "kinetic_energy": "F 85%", "motion": "bends GeF₆ groups"}, {"frequency_cm-1": 329, "symmetry": "Bg", "relative_intensity": null, "raman_active": true, "kinetic_energy": "F 89%", "motion": "bends GeF₆ groups"}, {"frequency_cm-1": 331, "symmetry": "Ag", "relative_intensity": null, "raman_active": true, "kinetic_energy": "F 93%", "motion": "bends GeF₆ groups"}, {"frequency_cm-1": 333, "symmetry": "Bu (⊥ b)", "relative_intensity": 1, "raman_active": false, "kinetic_energy": "F 84%, Ge 15%", "motion": "bends GeF₆ groups"}, {"frequency_cm-1": 336, "symmetry": "Ag", "relative_intensity": null, "raman_active": true, "kinetic_energy": "F 81%, Ge 18%", "motion": "bends GeF₆ groups"}, {"frequency_cm-1": 341, "symmetry": "Bu (⊥ b)", "relative_intensity": 27, "raman_active": false, "kinetic_energy": "F 61%, Ge 35%", "motion": "bends GeF₆ groups"}, {"frequency_cm-1": 342, "symmetry": "Au (∥ b)", "relative_intensity": 17, "raman_active": false, "kinetic_energy": "F 63%, Ge 34%", "motion": "bends GeF₆ groups"}, {"frequency_cm-1": 344, "symmetry": "Bg", "relative_intensity": null, "raman_active": true, "kinetic_energy": "F 69%, Ge 26%", "motion": "bends GeF₆ groups"}, {"frequency_cm-1": 347, "symmetry": "Ag", "relative_intensity": null, "raman_active": true, "kinetic_energy": "F 83%, Ge 17%", "motion": "bends GeF₆ groups"}, {"frequency_cm-1": 349, "symmetry": "Bu (⊥ b)", "relative_intensity": 3, "raman_active": false, "kinetic_energy": "F 60%, Ge 33%", "motion": "bends GeF₆ groups"}, {"frequency_cm-1": 352, "symmetry": "Bg", "relative_intensity": null, "raman_active": true, "kinetic_energy": "F 79%", "motion": "bends GeF₆ groups"}, {"frequency_cm-1": 356, "symmetry": "Bu (⊥ b)", "relative_intensity": 14, "raman_active": false, "kinetic_energy": "F 79%, Ge 20%", "motion": "bends GeF₆ groups"}, {"frequency_cm-1": 356, "symmetry": "Au (∥ b)", "relative_intensity": 4, "raman_active": false, "kinetic_energy": "F 79%", "motion": "bends GeF₆ groups"}, {"frequency_cm-1": 361, "symmetry": "Ag", "relative_intensity": null, "raman_active": true, "kinetic_energy": "F 54%, Ge 33%", "motion": "bends GeF₆ groups"}, {"frequency_cm-1": 363, "symmetry": "Bg", "relative_intensity": null, "raman_active": true, "kinetic_energy": "F 74%, Ge 21%", "motion": "bends GeF₆ groups"}, {"frequency_cm-1": 374, "symmetry": "Au (∥ b)", "relative_intensity": 0, "raman_active": false, "kinetic_energy": "F 74%, Ge 22%", "motion": "bends GeF₆ groups"}, {"frequency_cm-1": 374, "symmetry": "Bg", "relative_intensity": null, "raman_active": true, "kinetic_energy": "F 71%, Ge 28%", "motion": "bends GeF₆ groups"}, {"frequency_cm-1": 388, "symmetry": "Ag", "relative_intensity": null, "raman_active": true, "kinetic_energy": "F 63%, Ge 23%", "motion": "bends GeF₆ groups"}, {"frequency_cm-1": 412, "symmetry": "Au (∥ b)", "relative_intensity": 30, "raman_active": false, "kinetic_energy": "F 91%", "motion": "stretches Y–F"}, {"frequency_cm-1": 413, "symmetry": "Ag", "relative_intensity": null, "raman_active": true, "kinetic_energy": "F 92%", "motion": "stretches Y–F"}, {"frequency_cm-1": 448, "symmetry": "Bu (⊥ b)", "relative_intensity": 37, "raman_active": false, "kinetic_energy": "F 92%", "motion": "stretches Y–F"}, {"frequency_cm-1": 466, "symmetry": "Bg", "relative_intensity": null, "raman_active": true, "kinetic_energy": "F 92%", "motion": "stretches Y–F"}, {"frequency_cm-1": 469, "symmetry": "Ag", "relative_intensity": null, "raman_active": true, "kinetic_energy": "F 99%", "motion": "stretches Ge–F antisymmetrically"}, {"frequency_cm-1": 476, "symmetry": "Bg", "relative_intensity": null, "raman_active": true, "kinetic_energy": "F 99%", "motion": "stretches Ge–F antisymmetrically"}, {"frequency_cm-1": 476, "symmetry": "Au (∥ b)", "relative_intensity": 0, "raman_active": false, "kinetic_energy": "F 99%", "motion": "stretches Ge–F antisymmetrically"}, {"frequency_cm-1": 483, "symmetry": "Bu (⊥ b)", "relative_intensity": 0, "raman_active": false, "kinetic_energy": "F 100%", "motion": "stretches Ge–F antisymmetrically"}, {"frequency_cm-1": 486, "symmetry": "Bg", "relative_intensity": null, "raman_active": true, "kinetic_energy": "F 99%", "motion": "stretches Ge–F antisymmetrically"}, {"frequency_cm-1": 487, "symmetry": "Ag", "relative_intensity": null, "raman_active": true, "kinetic_energy": "F 99%", "motion": "stretches Ge–F antisymmetrically"}, {"frequency_cm-1": 494, "symmetry": "Au (∥ b)", "relative_intensity": 0, "raman_active": false, "kinetic_energy": "F 100%", "motion": "stretches Ge–F antisymmetrically"}, {"frequency_cm-1": 581, "symmetry": "Bu (⊥ b)", "relative_intensity": 6, "raman_active": false, "kinetic_energy": "F 84%, Ge 16%", "motion": "stretches Ge–F antisymmetrically"}, {"frequency_cm-1": 582, "symmetry": "Ag", "relative_intensity": null, "raman_active": true, "kinetic_energy": "F 78%, Ge 22%", "motion": "stretches Ge–F antisymmetrically"}, {"frequency_cm-1": 583, "symmetry": "Au (∥ b)", "relative_intensity": 68, "raman_active": false, "kinetic_energy": "F 79%, Ge 21%", "motion": "stretches Ge–F antisymmetrically"}, {"frequency_cm-1": 584, "symmetry": "Bu (⊥ b)", "relative_intensity": 82, "raman_active": false, "kinetic_energy": "F 85%", "motion": "stretches Ge–F antisymmetrically"}, {"frequency_cm-1": 586, "symmetry": "Bg", "relative_intensity": null, "raman_active": true, "kinetic_energy": "F 77%, Ge 23%", "motion": "stretches Ge–F antisymmetrically"}, {"frequency_cm-1": 593, "symmetry": "Ag", "relative_intensity": null, "raman_active": true, "kinetic_energy": "F 78%, Ge 22%", "motion": "stretches Ge–F antisymmetrically"}, {"frequency_cm-1": 593, "symmetry": "Bg", "relative_intensity": null, "raman_active": true, "kinetic_energy": "F 77%, Ge 23%", "motion": "stretches Ge–F antisymmetrically"}, {"frequency_cm-1": 596, "symmetry": "Au (∥ b)", "relative_intensity": 55, "raman_active": false, "kinetic_energy": "F 79%, Ge 21%", "motion": "stretches Ge–F antisymmetrically"}, {"frequency_cm-1": 600, "symmetry": "Bu (⊥ b)", "relative_intensity": 70, "raman_active": false, "kinetic_energy": "F 85%, Ge 15%", "motion": "stretches Ge–F antisymmetrically"}, {"frequency_cm-1": 608, "symmetry": "Bu (⊥ b)", "relative_intensity": 100, "raman_active": false, "kinetic_energy": "F 81%, Ge 19%", "motion": "stretches Ge–F antisymmetrically"}, {"frequency_cm-1": 612, "symmetry": "Ag", "relative_intensity": null, "raman_active": true, "kinetic_energy": "F 73%, Ge 27%", "motion": "stretches Ge–F antisymmetrically"}, {"frequency_cm-1": 656, "symmetry": "Bu (⊥ b)", "relative_intensity": 0, "raman_active": false, "kinetic_energy": "F 100%", "motion": "stretches Ge–F symmetrically"}, {"frequency_cm-1": 660, "symmetry": "Au (∥ b)", "relative_intensity": 0, "raman_active": false, "kinetic_energy": "F 97%", "motion": "stretches Ge–F symmetrically"}, {"frequency_cm-1": 668, "symmetry": "Bg", "relative_intensity": null, "raman_active": true, "kinetic_energy": "F 97%", "motion": "stretches Ge–F symmetrically"}, {"frequency_cm-1": 674, "symmetry": "Ag", "relative_intensity": null, "raman_active": true, "kinetic_energy": "F 99%", "motion": "stretches Ge–F symmetrically"}, {"frequency_cm-1": 682, "symmetry": "Bg", "relative_intensity": null, "raman_active": true, "kinetic_energy": "F 77%, Ge 22%", "motion": "stretches Ge–F antisymmetrically"}, {"frequency_cm-1": 695, "symmetry": "Au (∥ b)", "relative_intensity": 0, "raman_active": false, "kinetic_energy": "F 76%, Ge 24%", "motion": "stretches Ge–F antisymmetrically"}]}, "ground_state": {"method": "r²SCAN", "program": "dft", "energy_above_hull_meV_per_atom": 0, "magnetic_order": "none"}, "notes_on_the_results": {"notes": ["The second strongest line, at 584 cm⁻¹, is 82% as strong as the strongest, so a small error could make them change places.", "The Born charges, as means over directions and each element's atoms, are 3.84 for Y, 3.86 for Ge and −1.10 for F. A line's dipole needn't follow from the mean Born charges, since their principal values run from −2.11 to −0.65 for F.", "The remaining notes are on the crystal's structure and ground state.", "Learned potentials relaxed some other structures of this formula and put them higher, and DFT didn't calculate them, so one may still be lower."]}, "run_times": {"this_property": ["r²SCAN DFPT Γ-point phonons, permittivity and Born charges with their ground state (36 atoms, 24 k-points, further k-points of its own for the field's response): 2.9 min on 16 vCPUs (Intel Xeon)."]}}